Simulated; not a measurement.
{"formula": "HfPd12Au6", "space_group": "R-3", "property": "plasma frequency and Fermi velocity", "method": {"name": "r²SCAN", "program": "The DFT code and BoltzTraP2 26.3.1", "known_error": "In our tests on 28 metals, its plasma frequencies missed the measured ones by 13% in the median and were mostly too high, most of all in the magnets Fe and FeSn, at 1.7 and 2.6 times the measured."}, "notes": ["BoltzTraP2 interpolated the bands from 8143 irreducible k-points. The sums over the Fermi surface are at 300 K, without spin–orbit coupling. The plasma frequency is Drude's, unscreened. All electrons are taken to have one mean free path λ, which isn't calculated. Correlations that make electrons heavier are left out."], "structure": {"cell": {"a": 12.281, "c": 6.944}, "sites": [["Hf", "3a", 0, 0, 0], ["Pd", "18f", 0.0171, 0.138, 0.6699], ["Pd", "18f", 0.0728, 0.5624, 0.6669], ["Au", "18f", 0.0339, 0.2789, 0.3311]], "relaxed_in": "r²SCAN", "starting_structure": "a guess, made by putting other elements into another crystal's structure, and relaxing or resizing it with learned potentials"}, "values": {"plasma_frequency_eV": 3.84, "rms_fermi_velocity_1e5_m_per_s": 5.04, "resistivity_times_mean_free_path_1e-16_ohm_m2": 19.4, "lowest_plasma_frequency_eV": 3.17, "highest_plasma_frequency_eV": 4.91, "resistivity_times_mean_free_path_along_best_axis_1e-16_ohm_m2": 12.2, "resistivity_times_mean_free_path_along_worst_axis_1e-16_ohm_m2": 27.6}, "ground_state": {"method": "r²SCAN", "program": "dft", "energy_above_hull_meV_per_atom": 0, "magnetic_order": "none"}, "notes_on_the_results": {"notes": ["The plasma frequency is 3.17 eV in the ab plane and 4.91 along c, with a root mean square of 3.84. On their own k-mesh, these sums have 0.35 states per eV and atom at the Fermi level.", "The resistivity times λ is 27.6 × 10⁻¹⁶ Ω m² in the ab plane and 12.2 along c, with a harmonic mean of 19.4."]}, "run_times": {"this_property": ["r²SCAN single point with band energies, 31 runs (19 atoms, 175 k-points): from 19 s (bands at 50 k-points) to 2.4 min (bands at 354 k-points) on 16 vCPUs (Intel Xeon), summing to 46 min.", "BoltzTraP2, band interpolation and Boltzmann transport, 5 runs (19 atoms, 12 bands): from 5 s (50 irreducible k-points) to 53 s (2,754 irreducible k-points) on 4 vCPUs (AMD EPYC), summing to 84 s.", "BoltzTraP2, band interpolation and Boltzmann transport (19 atoms, 12 bands, 8,143 irreducible k-points): 3.3 min on 32 vCPUs (AMD EPYC).", "Together these used 14 vCPU-hours."]}}